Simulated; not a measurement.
{"fragment": "CO", "formula": "CO", "covered_by": "O*, about 16.7 a nm²", "face": "RuAl(100)", "about": "Part of a network of reactions for the thermal atomic layer deposition of RuAl on itself. The slab was cut from the crystal at rev-vdW-DF2's lattice (a = 2.993 Å), and is 8.8 Å thick, with its lowest 57% of atoms held and Al outermost. In rev-vdW-DF2 it had the lowest surface energy of 8 endings of 5 low-index faces that aren't polar, each in its smallest cell, at chemical potentials midway between those of the film's equilibria with its two neighbouring solids. In rev-vdW-DF2's tests of this slab with Cl, CO and an adatom, a finer k-mesh than the energies' moved an energy of adsorption by up to 0.02 eV (0.9%), a wider cell (where the site was the same) by 0.02 eV (0.9%), and more held layers by 0.02 eV (1.2%), where the percentages are of those energies' mean size.", "method": "Plane-wave PAW DFT. rev-vdW-DF2 made the structures and vibrations, from starts that learned potentials proposed, and r²SCAN+rVV10, optB88-vdW and RPBE are single points on those structures. optB88-vdW is close kin to rev-vdW-DF2, so their agreement shows little. RPBE has no dispersion, so it binds large fragments too weakly, to the slab and to each other. A star marks what is adsorbed. Energies are electronic, with no zero-point energy unless they say so. PET-MAD ran with D3 dispersion.", "no_result": "In DFT no start left it on the surface with the layer and the slab whole, and with no bond to a spectator that would count here as another species. That doesn't show that it can't bind.", "run_times": ["a search for a fragment's layers with the learned potential PET-MAD (109 atoms): 3,048 s on 16 vCPUs (AMD EPYC).", "anneals by molecular dynamics, and relaxations with a learned potential, and not DFT (102 atoms): 70 s on one shared H100.", "relaxations with a learned potential, and not DFT, 2 runs (102 to 104 atoms): 1 to 2 s each on one shared H100.", "rev-vdW-DF2 relaxation of a slab, 4 runs (102 to 104 atoms): 47 to 202 s each on 16 vCPUs (AMD EPYC, Intel Xeon).", "rev-vdW-DF2 single point on a slab, with a search for lower electronic states, 3 runs (102 atoms): 36 to 845 s each on 16 vCPUs (AMD EPYC, Intel Xeon).", "a search for a fragment's poses with the learned potential PET-MAD (86 atoms): 110 s on 16 vCPUs (AMD EPYC).", "a search for a fragment's poses among spectators with the learned potential PET-MAD (104 atoms): 903 s on 16 vCPUs (Intel Xeon).", "a search for spectators' places around a held fragment with the learned potential PET-MAD (104 atoms): 444 s on 16 vCPUs (AMD EPYC).", "r²SCAN+rVV10 single point on a slab, with a search for lower electronic states (102 atoms): 321 s on 16 vCPUs (Intel Xeon).", "optB88-vdW single point on a slab, with a search for lower electronic states (102 atoms): 43 s on 16 vCPUs (AMD EPYC).", "RPBE single point on a slab, with a search for lower electronic states (102 atoms): 57 s on 16 vCPUs (AMD EPYC)."]}